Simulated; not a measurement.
{"material": "Fm-3m LaSb(100) on P2₁2₁2₁ GeF₂(011)", "family": "metals on semiconductors and insulators", "design": {"substrate": "GeF2", "film": "LaSb", "fit": 1}, "method": "One abrupt interface between two stoichiometric slabs in vacuum, at 0 K, with the film strained to the substrate. Indices are on the axes of each space group's standard setting. Each crystal was relaxed beforehand in r²SCAN+rVV10 in VASP. The learned potential PET-MAD ranked its faces and endings, and with D3 chose the arrangement, and but for magnetic metals and some other magnets set the film's thinning and inner displacements and each slab's far face, which DFT holds as they are. r²SCAN+rVV10 in our DFT code (PAW, 480 eV, dipole correction) relaxed up to 6 Å on each side of the interface, and the same atoms of each slab alone, for up to three pairs of endings. The values are those of the pair with the highest work of separation less the cost of its two cuts, which is the potential's less what the bare slabs gain in DFT. Band edges are those of the unstrained bulk crystals in HSE06, plus any spin–orbit shift from r²SCAN in VASP, lined up by the atoms' potentials in each slab's middle, and followed to the interface along any field there.", "check_against_measurements": {"summary": "The barriers were compared with published measurements on 249 pairs, whatever face was measured and with a pair's two barriers related by its measured gap, and were 0.45 eV off for electrons and 0.53 for holes (root mean square), with the largest misses on wide gaps. Their differences between two substrates under one metal beat predicting none, though for electrons only narrowly without the gaps of over 5 eV, but those between two metals on one substrate didn't: they were 0.44 eV off against 0.38, though 70% of those measured at 0.2 eV or more had the right sign. The works were compared with those of 62 pairs, mostly from liquid drops on ceramics or glass and then raised by 28% (the median by which the solid metals' calculated surface energies exceed their liquids' measured surface tensions), and were 0.76 J/m² too high on average, most of all on nitrides, SiC and diamond, and their differences were worse than predicting none (1.04 against 0.54 J/m²). The dipole is unchecked. Where two metals' barriers were calculated to differ by 0.65 eV or more, the measured difference was typically a third of that, so a ranking of metals is the calculation's, and may not hold in real contacts. The 25 electron barriers that were calculated at 0.6 eV or less, with 1.5 eV or more for holes, were 0.5 eV too low on average. About a fifth of the library was added after this comparison: most of its magnets, ordered alloys and semimetals, every crystal of over 24 atoms, and those with Pr, Nd or a noble gas. Eleven electron barriers with those metals, seven of them Cr's, were then 0.77 eV off, or 0.43 without Cr on BN, which was 2.2 eV too low. Three more were stopped unfinished.", "properties": {"electron barrier": {"bar": "missed, with an error in a change of substrate of 0.63 eV, against a bar of 0.40 and 1.31 for predicting no change", "least_change_taken_as_resolved": "0.65 eV"}, "hole barrier": {"bar": "missed, with an error in a change of substrate of 0.80 eV, against a bar of 0.40 and 1.71 for predicting no change", "least_change_taken_as_resolved": "0.8 eV"}}, "failed": {"a barrier's change between two metals on one substrate": "an error of 0.44 eV, against a bar of 0.40 and 0.38 for predicting no change", "work of separation": "an error in a change of 1.04 J/m², against a bar of 0.45 and 0.54 for predicting no change"}}, "known_limit": "Against measurements of liquid metals on crystals with a gap, this method's works of separation did worse than predicting no change. They are those of ideal, clean faces, and can be many times the measured ones, above all on diamond, SiC and nitrides.", "warnings": ["Nothing tests how far the two crystals would react in time, or whether this interface could be grown. Other faces, endings or oxygen contents can give very different values."], "caution": "Some of these results are doubtful; see the notes after them.", "substrate": {"formula": "GeF2", "space_group": "P2_12_12_1", "lattice_lengths_A": [4.41, 5.09, 7.952], "face": "(011)", "cells_in_the_ending": 1, "outer_planes_before_relaxing": "GeF, F at 0.4 Å, F₂ at 0.9 Å, Ge at 1.1 Å", "on_the_relaxed_bare_face": "each element's outermost atom lies at a depth of 0.0 Å for Ge and 0.0 Å for F", "hse06_gap_eV": 5.14, "r2scan_rvv10_gap_without_spin_orbit_coupling_eV": 4.42, "spin_orbit_coupling_included": true, "bare_ionisation_energy_eV": 7.35, "bare_electron_affinity_eV": 2.21}, "film": {"formula": "LaSb", "space_group": "Fm-3m", "lattice_lengths_A": [6.539, 6.539, 6.539], "face": "(100)", "cells_in_the_ending": 1, "outer_planes_before_relaxing": "LaSb, LaSb at 3.3 Å", "on_the_relaxed_bare_face": "each element's outermost atom lies at a depth of 0.0 Å for Sb and 0.1 Å for La", "note": "The lattice lengths are the unstrained crystal's, and the bare levels the strained film's.", "bare_work_function_eV": 3.76}, "fit": "2 cells of LaSb(100) on 1 of GeF₂(011), with [011] along [100], in 41.6 Å² and 76 atoms; the film is strained by +2.1% and −4.6% in the plane and +0.4% along its normal", "values": {"electron_barrier_eV": 2.35, "hole_barrier_eV": 2.79, "work_of_separation_J_per_m2": 0.74, "shortest_distance_across_A": 2.4, "interface_dipole_eV": -0.81}, "standard_errors": {}, "definitions": {"electron_barrier_eV": "The substrate's conduction edge less the Fermi level.", "hole_barrier_eV": "The Fermi level less the substrate's valence edge.", "work_of_separation_J_per_m2": "The energy to part the interface into two relaxed slabs, with the film still strained.", "shortest_distance_across_A": "The shortest distance between an atom of the substrate and one of the film.", "interface_dipole_eV": "How far joining raises the film's levels against the substrate's, from where a common vacuum level puts them."}, "search": ["the learned potential PET-MAD, with D3's dispersion, relaxed 32 placings, and has a work of separation of 0.85 J/m² for this one", "GeF₂ ends, before relaxing and in one cell of its face, in GeF, F at 0.4 Å, F₂ at 0.9 Å, Ge at 1.1 Å", "LaSb ends, before relaxing and in one cell of its face, in LaSb, LaSb at 3.3 Å"], "other_endings": [], "bonding": "shortest distance across 2.40 Å (La–F, the film's atom first); contacts within 1.17 times their covalent radii and 0.7 Å of both atoms' shortest: La–F 4.8 per nm² at 2.40–2.48 Å, Sb–Ge 2.4 per nm² at 2.81 Å", "structure": {"cell_A": [[4.41, 0.0, 0.0], [0.0, 9.442, 0.0], [0.0, 0.0, 46.08]], "symbols": "Ge F F F F Ge Ge F F F F Ge Ge F F F F Ge Ge F F F F Ge Ge F F F F Ge Ge F F F F Ge Ge F F F F Ge Ge F F F F Ge Ge F F F F Ge Ge F F F F Ge La Sb La Sb La Sb La Sb La Sb La Sb La Sb La Sb", "substrate_atoms": 60, "positions_from_the_learned_potential_A": [[1.31, 5.54, 6.71], [0.35, 3.98, 6.75], [1.91, 8.5, 6.92], [0.21, 1.14, 7.24], [4.38, 6.39, 7.63], [3.22, 2.32, 7.61], [1.01, 8.97, 8.37], [2.07, 5.08, 8.52], [2.42, 0.84, 8.78], [4.08, 2.85, 9.2], [2.61, 7.48, 9.49], [3.39, 5.87, 9.74], [1.1, 2.68, 10.85], [0.31, 1.01, 11.12], [1.89, 5.62, 11.29], [0.18, 7.77, 11.64], [4.23, 3.47, 11.91], [3.28, 9.05, 11.95], [1.08, 6.04, 12.95], [2.03, 2.18, 12.99], [2.38, 7.33, 13.26], [4.1, 0.06, 13.6], [2.52, 4.69, 13.74], [3.33, 3.0, 14.03], [1.13, 9.35, 15.16], [0.31, 7.66, 15.45], [1.89, 2.85, 15.58], [0.18, 5.02, 15.93], [4.23, 0.73, 16.2], [3.28, 6.31, 16.24], [1.08, 3.3, 17.24], [2.03, 8.88, 17.27], [2.38, 4.58, 17.55], [4.1, 6.75, 17.89], [2.52, 1.95, 18.02], [3.33, 0.26, 18.31], [1.13, 6.6, 19.45], [0.31, 4.91, 19.74], [1.89, 0.11, 19.87], [0.18, 2.28, 20.21], [4.23, 7.42, 20.48], [3.28, 3.56, 20.52], [1.08, 0.55, 21.52], [2.03, 6.13, 21.56], [2.36, 1.79, 21.88], [4.1, 3.9, 22.18], [2.51, 8.6, 22.37], [3.33, 6.95, 22.58], [1.04, 4.1, 23.9], [0.7, 2.24, 24.54], [1.85, 6.76, 24.27], [0.65, 9.07, 24.8], [3.92, 4.63, 24.68], [3.74, 0.98, 25.23], [1.28, 7.46, 25.91], [1.58, 4.39, 26.16], [2.87, 8.33, 26.09], [0.12, 0.96, 26.97], [3.56, 5.56, 27.31], [3.01, 3.76, 27.11], [1.84, 8.49, 39.2], [4.05, 1.4, 39.37], [4.05, 1.4, 36.06], [1.84, 8.48, 36.04], [1.84, 8.5, 32.79], [4.04, 1.41, 32.76], [4.02, 1.35, 29.32], [1.82, 8.49, 29.59], [1.84, 3.76, 39.2], [4.05, 6.12, 39.37], [4.05, 6.12, 36.06], [1.84, 3.76, 36.04], [1.85, 3.75, 32.8], [4.04, 6.12, 32.81], [4.03, 6.23, 29.54], [1.75, 3.76, 29.58]], "relaxed_positions_A": [[1.31, 5.54, 6.71], [0.35, 3.98, 6.75], [1.91, 8.5, 6.92], [0.21, 1.14, 7.24], [4.38, 6.39, 7.63], [3.22, 2.32, 7.61], [1.01, 8.97, 8.37], [2.07, 5.08, 8.52], [2.42, 0.84, 8.78], [4.08, 2.85, 9.2], [2.61, 7.48, 9.49], [3.39, 5.87, 9.74], [1.1, 2.68, 10.85], [0.31, 1.01, 11.12], [1.89, 5.62, 11.29], [0.18, 7.77, 11.64], [4.23, 3.47, 11.91], [3.28, 9.05, 11.95], [1.08, 6.04, 12.95], [2.03, 2.18, 12.99], [2.38, 7.33, 13.26], [4.1, 0.06, 13.6], [2.52, 4.69, 13.74], [3.33, 3.0, 14.03], [1.13, 9.35, 15.16], [0.31, 7.66, 15.45], [1.89, 2.85, 15.58], [0.18, 5.02, 15.93], [4.23, 0.73, 16.2], [3.28, 6.31, 16.24], [1.08, 3.3, 17.24], [2.03, 8.88, 17.27], [2.38, 4.58, 17.55], [4.1, 6.75, 17.89], [2.52, 1.95, 18.02], [3.33, 0.26, 18.31], [1.13, 6.6, 19.45], [0.31, 4.91, 19.74], [1.89, 0.11, 19.87], [0.18, 2.28, 20.21], [4.23, 7.42, 20.48], [3.28, 3.56, 20.52], [1.08, 0.55, 21.52], [2.03, 6.13, 21.56], [2.36, 1.81, 21.86], [4.1, 3.9, 22.16], [2.5, 8.63, 22.34], [3.31, 6.97, 22.59], [1.06, 4.13, 23.86], [0.71, 2.28, 24.49], [1.83, 6.79, 24.18], [0.61, 9.12, 24.69], [3.94, 4.72, 24.61], [3.72, 1.03, 25.16], [1.26, 7.55, 25.82], [1.59, 4.42, 26.02], [2.87, 8.41, 25.92], [0.1, 0.97, 26.87], [3.59, 5.6, 27.18], [3.07, 3.8, 26.93], [1.85, 8.48, 39.13], [4.05, 1.39, 39.3], [4.05, 1.39, 35.99], [1.84, 8.47, 35.96], [1.84, 8.49, 32.7], [4.05, 1.4, 32.66], [4.03, 1.32, 29.28], [1.81, 8.47, 29.45], [1.85, 3.76, 39.13], [4.05, 6.11, 39.3], [4.05, 6.11, 35.99], [1.84, 3.75, 35.96], [1.85, 3.74, 32.71], [4.05, 6.1, 32.73], [4.01, 6.19, 29.46], [1.77, 3.74, 29.42]], "largest_force_eV_per_A": 0.073}, "notes_on_the_results": {"warnings": ["LaSb has few states at its Fermi level, which its faces, strain or doping can therefore move, and it's calculated without spin–orbit coupling.", "The joined cell has rearranged, moving an atom of F in GeF₂ by 1.3 Å, and another search could end elsewhere.", "The crystals have begun to react or mix, and the values include that. These atoms have lost at least half of their shortest bonds to their own crystal, and are bonded to the other: 1 F of GeF₂ (from Ge to La)."]}, "run_times": ["structure search with the learned potential PET-MAD and D3 (76 atoms): 299 s on 16 vCPUs (AMD EPYC).", "r²SCAN+rVV10 potentials and edges of a bulk crystal in our DFT code (12 atoms): 6 s on 16 vCPUs (AMD EPYC).", "HSE06 band edges of a bulk crystal in our DFT code (12 atoms): 11 s on 16 vCPUs (AMD EPYC).", "r²SCAN+rVV10 relaxation of a slab in our DFT code, 3 runs (16 to 76 atoms): 31 to 604 s each on 16 vCPUs (Intel Xeon).", "r²SCAN+rVV10 single point of a slab in our DFT code (76 atoms): 133 s on 60 vCPUs (AMD EPYC).", "r²SCAN+rVV10 single point of a slab in our DFT code, 2 runs (16 to 60 atoms): 89 to 174 s each on 16 vCPUs (AMD EPYC, Intel Xeon)."]}